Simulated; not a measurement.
{"material": "amorphous Si₅₀Mg₄₀Ti₁₀ oxynitride with 22% N", "family": "silicate, aluminate and oxynitride glasses", "design": {"Al": 0, "Mg": 40, "Sr": 0, "La": 0, "Y": 0, "Sc": 0, "Ta": 0, "Ti": 10, "nitrogen": 22}, "nominal_atomic_percent": {"Si": 20.48, "Mg": 16.38, "Ti": 4.1, "O": 46.05, "N": 12.99}, "method": "One small cell of this glass, which a learned potential quenched from the melt. r²SCAN in the DFT code relaxed the atoms without spin, in a cell whose volume the potential had set, and HSE06 was run on the result. A gap lies between a cell's highest filled and lowest empty levels at Γ, so tail and defect states count. The formation energy is from the elements' crystals and O₂ and N₂ molecules, with no correction. The quench is many orders of magnitude faster than any real melt's, and the glass has no hydrogen or pores, so a deposited film may be denser or lighter. This composition may crystallise, unmix or lose nitrogen when it is really melted.", "check_against_measurements": "None of these values has been checked against measurements.", "atoms_in_the_cell": {"Mg": 13, "N": 10, "O": 36, "Si": 16, "Ti": 3}, "shows_crystalline_order": false, "formation_energy_ev_per_atom": -2.507, "r2scan_gap_ev": 2.275, "hse06_gap_ev": 3.451, "relaxation": {"converged": true, "steps": 7, "energy_change_ev": -0.165, "largest_force_left_ev_per_angstrom": 0.034}, "structure_from_the_learned_potential": {"cubic_cell_side_angstrom": 9.876, "positions_angstrom": {"Mg": [[0.336, 5.659, 7.256], [4.511, 1.632, 5.384], [2.815, 9.036, 4.695], [1.937, 5.29, 4.547], [9.554, 2.566, 1.403], [2.136, 0.657, 2.37], [1.645, 2.057, 5.804], [6.969, 9.358, 9.66], [1.945, 5.036, 0.234], [6.011, 2.331, 1.931], [4.365, 5.751, 2.486], [8.606, 6.826, 4.944], [6.71, 5.035, 6.736]], "N": [[8.274, 7.92, 8.915], [8.154, 1.228, 8.931], [8.236, 9.682, 6.501], [0.32, 6.279, 3.473], [3.413, 2.287, 1.549], [7.594, 3.382, 0.717], [4.043, 7.466, 8.092], [8.328, 5.948, 1.242], [2.308, 5.41, 6.728], [3.901, 7.121, 5.162]], "O": [[8.864, 8.518, 3.693], [8.627, 4.811, 5.912], [0.678, 4.298, 1.541], [0.43, 6.03, 9.188], [0.136, 7.907, 1.215], [9.599, 7.366, 6.563], [0.911, 1.654, 0.098], [3.695, 9.773, 6.374], [0.086, 1.234, 2.831], [5.857, 4.692, 2.058], [3.532, 0.297, 9.007], [1.002, 0.251, 5.363], [6.636, 6.49, 5.312], [3.012, 3.768, 8.894], [8.62, 2.183, 5.044], [6.342, 0.178, 1.708], [5.534, 7.514, 3.009], [2.772, 1.752, 4.099], [5.958, 8.984, 5.091], [0.876, 3.685, 4.961], [3.231, 4.424, 3.368], [0.438, 9.507, 8.208], [8.653, 4.103, 3.293], [5.517, 2.164, 9.508], [0.167, 2.119, 7.383], [3.89, 9.436, 2.733], [5.827, 9.327, 7.836], [1.531, 8.781, 3.205], [4.703, 5.057, 7.053], [5.129, 2.523, 3.69], [6.036, 5.784, 9.535], [3.362, 2.723, 6.57], [3.564, 6.144, 0.682], [6.292, 1.438, 6.239], [7.229, 3.387, 7.781], [5.24, 8.177, 0.531]], "Si": [[6.931, 4.98, 0.913], [3.605, 2.841, 3.166], [9.112, 8.56, 7.561], [4.706, 6.818, 9.611], [9.196, 6.978, 0.105], [9.17, 3.727, 4.799], [9.472, 5.206, 2.345], [0.281, 7.863, 2.838], [5.231, 8.913, 2.06], [3.3, 4.129, 7.309], [4.13, 9.216, 7.83], [7.098, 2.577, 9.226], [6.559, 9.711, 6.4], [5.5, 7.464, 4.684], [0.051, 1.132, 8.733], [3.696, 6.449, 6.71]], "Ti": [[9.478, 0.366, 4.339], [3.614, 2.056, 9.665], [8.144, 1.87, 6.889]]}}, "structure_relaxed_by_dft": {"cubic_cell_side_angstrom": 9.876, "positions_angstrom": {"Mg": [[0.341, 5.707, 7.264], [4.489, 1.594, 5.391], [2.824, 8.986, 4.68], [1.952, 5.261, 4.54], [9.601, 2.615, 1.389], [2.16, 0.622, 2.379], [1.63, 2.031, 5.786], [6.949, 9.361, 9.659], [1.928, 5.093, 0.222], [6.061, 2.388, 1.956], [4.392, 5.723, 2.501], [8.632, 6.883, 4.935], [6.726, 5.01, 6.677]], "N": [[8.254, 7.921, 8.914], [8.122, 1.223, 8.89], [8.198, 9.673, 6.519], [0.316, 6.289, 3.49], [3.446, 2.263, 1.549], [7.631, 3.397, 0.679], [4.024, 7.441, 8.111], [8.306, 5.976, 1.276], [2.305, 5.401, 6.733], [3.91, 7.079, 5.155]], "O": [[8.906, 8.553, 3.691], [8.658, 4.836, 5.911], [0.686, 4.347, 1.549], [0.394, 6.04, 9.184], [0.134, 7.91, 1.209], [9.624, 7.41, 6.56], [0.87, 1.696, 0.061], [3.63, 9.734, 6.388], [0.106, 1.258, 2.811], [5.872, 4.634, 2.07], [3.522, 0.282, 9.034], [0.94, 0.254, 5.28], [6.66, 6.505, 5.31], [3.016, 3.787, 8.912], [8.595, 2.219, 5.044], [6.379, 0.178, 1.703], [5.568, 7.505, 3.016], [2.788, 1.735, 4.103], [5.918, 8.987, 5.101], [0.89, 3.663, 4.941], [3.264, 4.393, 3.387], [0.425, 9.517, 8.215], [8.659, 4.107, 3.295], [5.524, 2.195, 9.484], [0.119, 2.074, 7.33], [3.956, 9.481, 2.786], [5.783, 9.324, 7.848], [1.605, 8.73, 3.162], [4.713, 5.039, 7.045], [5.154, 2.49, 3.702], [6.018, 5.782, 9.575], [3.34, 2.717, 6.574], [3.566, 6.142, 0.722], [6.255, 1.41, 6.251], [7.212, 3.363, 7.739], [5.237, 8.18, 0.552]], "Si": [[6.938, 4.984, 0.924], [3.637, 2.813, 3.187], [9.104, 8.569, 7.578], [4.697, 6.816, 9.644], [9.166, 6.986, 0.113], [9.186, 3.746, 4.798], [9.467, 5.226, 2.361], [0.307, 7.876, 2.831], [5.261, 8.927, 2.076], [3.296, 4.116, 7.323], [4.088, 9.202, 7.851], [7.11, 2.588, 9.207], [6.518, 9.691, 6.42], [5.506, 7.457, 4.684], [0.018, 1.139, 8.716], [3.705, 6.428, 6.717]], "Ti": [[9.416, 0.43, 4.296], [3.659, 2.061, 9.676], [8.099, 1.825, 6.876]]}}, "run_times": ["a learned potential's quench at 7 K/ps in LAMMPS, 4 melts to a run, 4 runs (400 to 401 atoms): 3,763 to 5,014 s each on 4 vCPUs (AMD EPYC).", "a learned potential's quench of 6 small cells in LAMMPS (78 atoms): 270 s on 4 vCPUs (AMD EPYC).", "r²SCAN relaxation, 6 runs (76 to 78 atoms): 24 to 84 s each on 16 vCPUs (AMD EPYC, Intel Xeon).", "r²SCAN single point, 6 runs (76 to 78 atoms): 5 to 20 s each on 16 vCPUs (AMD EPYC, Intel Xeon).", "HSE06 single point, 6 runs (76 to 78 atoms): 23 to 41 s each on 16 vCPUs (AMD EPYC, Intel Xeon)."]}